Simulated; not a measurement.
{"formula": "TiIrSn", "space_group": "Cm", "property": "elastic stiffness", "method": {"name": "r²SCAN, from the stresses under strains of about 1% with the atoms relaxed, at 0 K", "program": "dft", "known_error": "In our tests of r²SCAN on semiconductors and insulators without moments, the bulk modulus was typically 6% from the measured one (167 crystals), and the shear modulus 4%, mostly too high (57)."}, "notes": ["The constants are the independent ones, in Voigt's notation, with x along a and y in the plane of a and b.", "The first three moduli are a polycrystal's, as Hill's means of Reuss's and Voigt's bounds, and they give the sound speeds and the Debye temperature. The hydrostatic bulk modulus is a single crystal's, in the limit of zero pressure. The minimum conductivity is Cahill's estimate of what vibrations alone would carry in the same solid fully disordered, at high temperature, and isn't the crystal's.", "An elastically stable crystal can still have unstable vibrations.", "The values leave out spin–orbit coupling.", "The remaining notes are on the crystal's structure and ground state.", "In an intermetallic compound, boride, carbide or silicide of a transition metal, the gap in r²SCAN can be too wide as well as too narrow."], "values": {"bulk_modulus_GPa": 154, "shear_modulus_GPa": 68.8, "young_modulus_GPa": 180, "poisson_ratio": 0.31, "elastically_stable": true, "elastic_constants_GPa": {"C11": 283, "C12": 116, "C13": 114, "C22": 286, "C23": 88.0, "C33": 220, "C44": 66.3, "C55": 63.8, "C66": 62.8, "C15": 30.2, "C25": 8.0, "C35": 14.2, "C46": 0.9}, "density_g_per_cm3": 10.6, "hydrostatic_bulk_modulus_GPa": 151, "bulk_modulus_bounds_GPa": [151, 158], "shear_modulus_bounds_GPa": [67.5, 70.0], "universal_anisotropy_index": 0.23, "bulk_over_shear_modulus": 2.25, "young_moduli_along_x_y_z_GPa": [197, 228, 167], "linear_compressibilities_along_x_y_z_per_TPa": [1.73, 1.93, 2.99], "longitudinal_sound_speed_km_per_s": 4.82, "transverse_sound_speed_km_per_s": 2.55, "mean_sound_speed_km_per_s": 2.85, "debye_temperature_K": 319, "minimum_lattice_thermal_conductivity_W_per_m_K": 0.78}, "structure": {"cell": {"a": 7.661, "b": 4.566, "c": 7.47, "beta": 120.5}, "sites": [["Ti", "2a", 0, 0, 0], ["Ti", "2a", 0.0903, 0, 0.5097], ["Ir", "2a", 0.2854, 0, 0.911], ["Ir", "2a", 0.3388, 0, 0.3552], ["Sn", "2a", 0.5537, 0, 0.7705], ["Sn", "2a", 0.6422, 0, 0.2812]], "relaxed_in": "r²SCAN", "starting_structure": "a guess, made by putting other elements into another crystal's structure, and relaxing or resizing it with learned potentials"}, "ground_state": {"method": "r²SCAN", "program": "dft", "energy_above_hull_meV_per_atom": 0, "magnetic_order": "none"}, "run_times": {"this_property": ["r²SCAN relaxation in a fixed cell for the elastic constants, 9 runs (6 atoms, 486 k-points): from 12 s (3 steps) to 49 s (4 steps) on 16 vCPUs (Intel Xeon), summing to 4.4 min."]}}